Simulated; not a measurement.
{"formula": "EuPdAl4Si2", "space_group": "P4/mmm", "property": "plasma frequency and Fermi velocity", "method": {"name": "r²SCAN", "program": "The DFT code and BoltzTraP2 26.3.1", "known_error": "In our tests on 28 metals, its plasma frequencies missed the measured ones by 13% in the median and were mostly too high, most of all in the magnets Fe and FeSn, at 1.7 and 2.6 times the measured."}, "notes": ["BoltzTraP2 interpolated the bands from 2184 irreducible k-points. The sums over the Fermi surface are at 300 K, without spin–orbit coupling. The plasma frequency is Drude's, unscreened. All electrons are taken to have one mean free path λ, which isn't calculated. Correlations that make electrons heavier are left out.", "These are the figures of the magnetic order that is given, and can change much with that order.", "The remaining notes are on the crystal's structure and ground state.", "r²SCAN puts Eu's filled 4f levels too high, which narrows the gap of a compound of divalent Eu or closes it, and its volume can be 5% too small.", "r²SCAN can choose the wrong magnetic order in a metal."], "caution": "The crystal's structure or ground state is in some doubt; see the notes after the results.", "values": {"plasma_frequency_eV": 3.52, "rms_fermi_velocity_1e5_m_per_s": 5.76, "resistivity_times_mean_free_path_1e-16_ohm_m2": 25.8, "lowest_plasma_frequency_eV": 2.86, "highest_plasma_frequency_eV": 3.81, "resistivity_times_mean_free_path_along_best_axis_1e-16_ohm_m2": 22.8, "resistivity_times_mean_free_path_along_worst_axis_1e-16_ohm_m2": 34.8, "spin_polarisation_of_current_percent": -1}, "structure": {"cell": {"a": 4.248, "c": 8.041}, "sites": [["Eu", "1a", 0, 0, 0], ["Pd", "1b", 0, 0, 0.5], ["Al", "4i", 0, 0.5, 0.328], ["Si", "2h", 0.5, 0.5, 0.1448]], "relaxed_in": "r²SCAN", "starting_structure": "a guess, made by putting other elements into another crystal's structure, and relaxing or resizing it with learned potentials"}, "ground_state": {"method": "r²SCAN", "program": "dft", "energy_above_hull_meV_per_atom": 0, "magnetic_order": "ferromagnetic", "kind_of_order_is_decided_in_this_method": false}, "notes_on_the_results": {"notes": ["The plasma frequency is 3.81 eV in the ab plane and 2.86 along c, with a root mean square of 3.52.", "The resistivity times λ is 22.8 × 10⁻¹⁶ Ω m² in the ab plane and 34.8 along c, with a harmonic mean of 25.8.", "The mean plasma frequency is 2.47 eV for the majority spin and 2.50 eV for the minority spin, which add in squares. In these sums the two spins have 0.16 and 0.10 states per eV and atom, with root-mean-square velocities of 5.13 and 6.67 × 10⁵ m/s. With one relaxation time, the current's spin polarisation is 1%, in favour of the minority spin.", "The remaining notes are on the crystal's structure and ground state.", "The magnetic order is undecided, since the lowest states are too close to rank with confidence."]}, "run_times": {"this_property": ["r²SCAN single point with band energies, 12 runs (8 atoms, 576 k-points, spin-polarised): from 8 s (bands at 147 k-points) to 86 s (bands at 728 k-points) on 16 vCPUs, summing to 4.7 min.", "BoltzTraP2, band interpolation and Boltzmann transport, 5 runs (8 atoms, 11 bands): from 11 s (60 irreducible k-points) to 51 s (2,184 irreducible k-points) on 4 vCPUs (AMD EPYC), summing to 1.8 min.", "Together these used 82 vCPU-minutes."]}}